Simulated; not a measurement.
{"formula": "Mg4P6ON12", "space_group": "I-43m", "property": "infrared spectrum", "method": {"name": "r²SCAN, from the harmonic vibrations at Γ and the Born charges", "program": "dft", "known_error": "In our tests of r²SCAN on 200 measured infrared and Raman lines of 41 crystals, half of the frequencies were within 1.6% and nine in ten within 7%, soft ones worst, but no intensity was compared with a measurement."}, "notes": ["By symmetry, the optical modes are 3A1 + 5E, seen in Raman spectra alone; 10T2, seen in both Raman and infrared spectra; and 2A2 + 7T1, seen in neither.", "Only a few kinds of bond are examined in naming a mode's motion, so it may also stretch others.", "The lines are at their harmonic, transverse frequencies. Stability away from Γ wasn't calculated. Intensities are areas, averaged over directions and for a mole of the formula as it's written. A relative one has the largest as 100, and is null where symmetry forbids the line. Only the main shares of the kinetic energy are given.", "The remaining notes are on the crystal's structure and ground state.", "The gap in r²SCAN is typically 20 to 30% too narrow, by our tests."], "values": {"infrared_active_lines": 10, "strongest_line_cm-1": 1031, "its_intensity_km_per_mol": 12535, "total_intensity_km_per_mol": 27080, "highest_polar_longitudinal_frequency_cm-1": 1178, "lines": [{"frequency_cm-1": 177, "symmetry": "T1", "relative_intensity": null, "raman_active": false, "kinetic_energy": "Mg 41%, N 36%, P 23%"}, {"frequency_cm-1": 233, "symmetry": "T2", "relative_intensity": 4, "raman_active": true, "kinetic_energy": "N 50%, Mg 34%"}, {"frequency_cm-1": 275, "symmetry": "T2", "relative_intensity": 0, "raman_active": true, "kinetic_energy": "Mg 60%, N 20%"}, {"frequency_cm-1": 290, "symmetry": "E", "relative_intensity": null, "raman_active": true, "kinetic_energy": "Mg 95%"}, {"frequency_cm-1": 291, "symmetry": "T1", "relative_intensity": null, "raman_active": false, "kinetic_energy": "N 40%, Mg 37%, P 24%"}, {"frequency_cm-1": 294, "symmetry": "A2", "relative_intensity": null, "raman_active": false, "kinetic_energy": "P 77%, N 23%"}, {"frequency_cm-1": 315, "symmetry": "T2", "relative_intensity": 1, "raman_active": true, "kinetic_energy": "Mg 47%, N 38%"}, {"frequency_cm-1": 349, "symmetry": "A1", "relative_intensity": null, "raman_active": true, "kinetic_energy": "Mg 71%, N 29%"}, {"frequency_cm-1": 386, "symmetry": "T1", "relative_intensity": null, "raman_active": false, "kinetic_energy": "N 49%, P 38%"}, {"frequency_cm-1": 406, "symmetry": "T2", "relative_intensity": 20, "raman_active": true, "kinetic_energy": "O 68%, N 17%"}, {"frequency_cm-1": 408, "symmetry": "E", "relative_intensity": null, "raman_active": true, "kinetic_energy": "N 76%, P 23%"}, {"frequency_cm-1": 460, "symmetry": "T2", "relative_intensity": 0, "raman_active": true, "kinetic_energy": "N 69%"}, {"frequency_cm-1": 461, "symmetry": "A1", "relative_intensity": null, "raman_active": true, "kinetic_energy": "N 75%, Mg 25%"}, {"frequency_cm-1": 521, "symmetry": "T1", "relative_intensity": null, "raman_active": false, "kinetic_energy": "P 57%, N 35%"}, {"frequency_cm-1": 576, "symmetry": "T2", "relative_intensity": 25, "raman_active": true, "kinetic_energy": "P 53%, N 44%"}, {"frequency_cm-1": 595, "symmetry": "T2", "relative_intensity": 9, "raman_active": true, "kinetic_energy": "P 47%, N 44%"}, {"frequency_cm-1": 673, "symmetry": "E", "relative_intensity": null, "raman_active": true, "kinetic_energy": "N 55%, P 42%"}, {"frequency_cm-1": 745, "symmetry": "A1", "relative_intensity": null, "raman_active": true, "kinetic_energy": "N 96%"}, {"frequency_cm-1": 754, "symmetry": "T1", "relative_intensity": null, "raman_active": false, "kinetic_energy": "N 74%, P 25%"}, {"frequency_cm-1": 791, "symmetry": "E", "relative_intensity": null, "raman_active": true, "kinetic_energy": "N 78%, P 21%", "motion": "stretches P–N"}, {"frequency_cm-1": 876, "symmetry": "T2", "relative_intensity": 42, "raman_active": true, "kinetic_energy": "P 55%, N 45%", "motion": "stretches P–N"}, {"frequency_cm-1": 927, "symmetry": "T2", "relative_intensity": 14, "raman_active": true, "kinetic_energy": "N 54%, P 46%", "motion": "stretches P–N"}, {"frequency_cm-1": 978, "symmetry": "A2", "relative_intensity": null, "raman_active": false, "kinetic_energy": "N 77%, P 23%", "motion": "stretches P–N"}, {"frequency_cm-1": 1031, "symmetry": "T2", "relative_intensity": 100, "raman_active": true, "kinetic_energy": "N 83%, P 17%", "motion": "stretches P–N"}, {"frequency_cm-1": 1036, "symmetry": "T1", "relative_intensity": null, "raman_active": false, "kinetic_energy": "N 83%, P 17%", "motion": "stretches P–N"}, {"frequency_cm-1": 1120, "symmetry": "E", "relative_intensity": null, "raman_active": true, "kinetic_energy": "N 88%", "motion": "stretches P–N"}, {"frequency_cm-1": 1144, "symmetry": "T1", "relative_intensity": null, "raman_active": false, "kinetic_energy": "N 83%, P 16%", "motion": "stretches P–N"}]}, "structure": {"cell": {"a": 8.091}, "sites": [["Mg", "8c", 0.1487, 0.1487, 0.1487], ["P", "12d", 0.25, 0.5, 0], ["O", "2a", 0, 0, 0], ["N", "24g", 0.139, 0.139, 0.4056]], "relaxed_in": "r²SCAN", "starting_structure": "a guess, made by putting other elements into another crystal's structure, and relaxing or resizing it with learned potentials"}, "ground_state": {"method": "r²SCAN", "program": "dft", "energy_above_hull_meV_per_atom": 0, "magnetic_order": "none"}, "notes_on_the_results": {"notes": ["The Born charges, as means over directions and each element's atoms, are 2.05 for Mg, 3.73 for P, −1.94 for O and −2.38 for N. A line's dipole needn't follow from the mean Born charges, since their principal values run from −3.61 to −1.51 for N. A flat surface's strongest phonon polariton, at which the permittivity is −1, lies at 1142 cm⁻¹."]}, "run_times": {"this_property": ["r²SCAN DFPT Γ-point phonons, permittivity and Born charges with their ground state (23 atoms, 32 k-points, further k-points of its own for the field's response): 23 s on 16 vCPUs (AMD EPYC)."]}}